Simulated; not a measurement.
{"material": "R-3m YOF(0001) on Cmcm InVO₄(010)", "family": "junctions of semiconductors and insulators", "design": {"substrate": "InVO4", "film": "YOF", "fit": 1}, "method": "One abrupt interface between two stoichiometric slabs in vacuum, at 0 K, with the film strained to the substrate. Indices are on the axes of each space group's standard setting. Each crystal was relaxed beforehand in r²SCAN+rVV10 in VASP. The learned potential PET-MAD ranked its faces and endings, and with D3 chose the arrangement, and but for magnetic metals and some other magnets set the film's thinning and inner displacements and each slab's far face, which DFT holds as they are. r²SCAN+rVV10 in our DFT code (PAW, 480 eV, dipole correction) relaxed up to 6 Å on each side of the interface, and the same atoms of each slab alone, for up to three pairs of endings. The values are those of the pair with the highest work of separation less the cost of its two cuts, which is the potential's less what the bare slabs gain in DFT. Band edges are those of the unstrained bulk crystals in HSE06, plus any spin–orbit shift from r²SCAN in VASP, lined up by the atoms' potentials in each slab's middle, and followed to the interface along any field there.", "check_against_measurements": {"summary": "The valence offsets were compared with published measurements on 103 pairs, whatever face was measured, and the conduction offsets on 40, many of them derived from measured gaps. They were 0.91 and 0.93 eV off (root mean square). Half of the valence offsets were within 0.38 eV, but 19 missed by over 1 eV, and the worst by 3.9 eV. Sorted afterwards, those with a face that is said to be made neutral by a partly filled plane, or with a warning of a field, did no better than predicting no change, and those with a gap of over 6 eV were about 1.2 eV off. The work and the dipole are unchecked. About a fifth of the library was added after this comparison: most of its magnets, ordered alloys and semimetals, every crystal of over 24 atoms, and those with Pr, Nd or a noble gas.", "properties": {"valence offset": {"bar": "missed, with a mean error in a change of 0.92 eV, against a bar of 0.35 and 1.76 for predicting no change", "least_change_taken_as_resolved": "0.95 eV"}, "conduction offset": {"bar": "missed, with a mean error in a change of 0.70 eV, against a bar of 0.35 and 1.42 for predicting no change", "least_change_taken_as_resolved": "0.95 eV"}}}, "known_limit": "Our DFT code often warns that a k-mesh, which is shifted off Γ, lacks the crystal's symmetry. For 107 bulk crystals with that warning, the HSE06 gaps were within 0.1 eV of VASP's. Its effect on the slabs is untested.", "warnings": ["Nothing tests how far the two crystals would react in time, or whether this interface could be grown. Other faces, endings or oxygen contents can give very different values."], "caution": "Some of these results are doubtful; see the notes after them.", "substrate": {"formula": "InVO4", "space_group": "Cmcm", "lattice_lengths_A": [5.751, 8.446, 6.621], "face": "(010)", "cells_in_the_ending": 1, "outer_planes_before_relaxing": "O₂, V at 0.9 Å, In₂O₂ at 2.0 Å, O₂ at 2.3 Å", "on_the_relaxed_bare_face": "each element's outermost atom lies at a depth of 0.0 Å for O, 1.1 Å for V and 2.2 Å for In", "hse06_gap_eV": 4.65, "r2scan_rvv10_gap_without_spin_orbit_coupling_eV": 3.53, "spin_orbit_coupling_included": true, "bare_ionisation_energy_eV": 10.21, "bare_electron_affinity_eV": 5.56}, "film": {"formula": "YOF", "space_group": "R-3m", "lattice_lengths_A": [3.786, 3.786, 18.832], "face": "(0001)", "cells_in_the_ending": 1, "outer_planes_before_relaxing": "F, Y at 1.0 Å, O at 1.6 Å", "on_the_relaxed_bare_face": "each element's outermost atom lies at a depth of 0.0 Å for F, 1.0 Å for Y and 1.6 Å for O", "note": "The lattice lengths are the unstrained crystal's, and the bare levels the strained film's.", "hse06_gap_eV": 6.66, "r2scan_rvv10_gap_without_spin_orbit_coupling_eV": 5.47, "spin_orbit_coupling_included": true, "bare_ionisation_energy_eV": 7.48, "bare_electron_affinity_eV": 0.82}, "fit": "6 cells of YOF(0001) on 2 of InVO₄(010), with [10-10] along [001], in 76.2 Å² and 228 atoms; the film is strained by +1.3% and +1.0% in the plane and −0.9% along its normal", "values": {"valence_offset_eV": 1.69, "conduction_offset_eV": 3.7, "work_of_separation_J_per_m2": 0.92, "shortest_distance_across_A": 2.02, "interface_dipole_eV": -1.03, "alignment": "staggered (type II), with the lower conduction edge in InVO₄ and the higher valence edge in YOF"}, "standard_errors": {}, "definitions": {"valence_offset_eV": "The film's valence edge less the substrate's.", "conduction_offset_eV": "The film's conduction edge less the substrate's.", "work_of_separation_J_per_m2": "The energy to part the interface into two relaxed slabs, with the film still strained.", "shortest_distance_across_A": "The shortest distance between an atom of the substrate and one of the film.", "interface_dipole_eV": "How far joining raises the film's levels against the substrate's, from where a common vacuum level puts them."}, "search": ["the learned potential PET-MAD, with D3's dispersion, relaxed 32 placings, and has a work of separation of 0.94 J/m² for this one", "InVO₄ ends, before relaxing and in one cell of its face, in O₂, V at 0.9 Å, In₂O₂ at 2.0 Å, O₂ at 2.3 Å", "YOF ends, before relaxing and in one cell of its face, in F, Y at 1.0 Å, O at 1.6 Å"], "other_endings": [], "bonding": "shortest distance across 2.02 Å (F–In, the film's atom first); contacts within 1.17 times their covalent radii and 0.7 Å of both atoms' shortest: F–In 2.6 per nm² at 2.02–2.08 Å, Y–O 5.3 per nm² at 2.37–2.47 Å", "structure": {"cell_A": [[0.0, 6.621, 0.0], [-11.502, 0.0, 0.0], [0.0, 0.0, 53.76]], "symbols": "O O V O O In In O O V O O O O V O O In In O O V O O O O V O O In In O O V O O O O V O O In In O O V O O O O V O O In In O O V O O O O V O O In In O O V O O O O V O O In In O O V O O O O V O O In In O O V O O O O V O O In In O O V O O O O V O O In In O O V O O F Y O O Y F F Y O O Y F F Y O O Y F F Y O O Y F F Y O O Y F F Y O O Y F F Y O O Y F F Y O O Y F F Y O O Y F F Y O O Y F F Y O O Y F F Y O O Y F F Y O O Y F F Y O O Y F F Y O O Y F F Y O O Y F F Y O O Y F F Y O O Y F", "substrate_atoms": 120, "positions_from_the_learned_potential_A": [[-2.87, 3.61, 7.12], [-2.87, 6.29, 7.09], [-2.88, 4.96, 8.0], [-1.33, 4.97, 9.04], [-4.44, 4.97, 9.02], [-5.76, 3.35, 9.33], [-5.76, 6.58, 9.33], [-4.41, 1.65, 9.38], [-1.35, 1.66, 9.38], [-2.88, 1.66, 10.34], [-2.88, 2.99, 11.32], [-2.88, 0.32, 11.32], [-5.75, 3.58, 11.43], [-5.75, 6.35, 11.43], [-5.75, 4.97, 12.34], [-4.28, 4.97, 13.29], [-1.48, 4.97, 13.29], [-2.88, 3.31, 13.47], [-2.88, 0.0, 13.47], [-1.48, 1.66, 13.66], [-4.28, 1.66, 13.66], [-5.75, 1.66, 14.64], [-5.75, 3.03, 15.58], [-5.75, 0.28, 15.58], [-2.88, 3.59, 15.59], [-2.88, 6.34, 15.59], [-2.88, 4.97, 16.53], [-1.4, 4.97, 17.51], [-4.35, 4.97, 17.51], [-5.75, 3.31, 17.7], [-5.75, 0.0, 17.7], [-4.35, 1.66, 17.88], [-1.4, 1.66, 17.88], [-2.88, 1.66, 18.86], [-2.88, 3.03, 19.81], [-2.88, 0.28, 19.81], [-5.75, 3.59, 19.81], [-5.75, 6.34, 19.81], [-5.75, 4.97, 20.76], [-4.28, 4.97, 21.74], [-1.48, 4.97, 21.74], [-2.88, 3.31, 21.92], [-2.88, 0.0, 21.92], [-1.48, 1.66, 22.1], [-4.28, 1.66, 22.1], [-5.75, 1.66, 23.04], [-5.77, 3.1, 23.88], [-5.77, 0.29, 23.98], [-2.79, 3.68, 24.07], [-2.86, 6.37, 24.06], [-2.82, 5.03, 25.03], [-1.32, 5.12, 26.03], [-4.35, 4.96, 25.96], [-5.7, 3.31, 25.95], [-5.73, 0.01, 26.08], [-4.34, 1.65, 26.01], [-1.31, 2.01, 26.4], [-2.95, 1.77, 27.13], [-3.44, 3.02, 28.06], [-2.74, 0.38, 27.97], [-8.62, 3.61, 7.12], [-8.62, 6.29, 7.09], [-8.63, 4.96, 8.0], [-7.08, 4.97, 9.04], [-10.19, 4.97, 9.02], [-0.01, 3.35, 9.33], [-0.01, 6.58, 9.33], [-10.16, 1.65, 9.38], [-7.11, 1.66, 9.38], [-8.63, 1.66, 10.34], [-8.63, 2.99, 11.32], [-8.63, 0.32, 11.32], [-11.5, 3.58, 11.43], [-11.5, 6.35, 11.43], [-11.5, 4.97, 12.34], [-10.03, 4.97, 13.29], [-7.23, 4.97, 13.29], [-8.63, 3.31, 13.47], [-8.63, 0.0, 13.47], [-7.23, 1.66, 13.66], [-10.03, 1.66, 13.66], [0.0, 1.66, 14.64], [0.0, 3.03, 15.58], [0.0, 0.28, 15.58], [-8.63, 3.59, 15.59], [-8.63, 6.34, 15.59], [-8.63, 4.97, 16.53], [-7.15, 4.97, 17.51], [-10.1, 4.97, 17.51], [0.0, 3.31, 17.7], [0.0, 0.0, 17.7], [-10.1, 1.66, 17.88], [-7.15, 1.66, 17.88], [-8.63, 1.66, 18.86], [-8.63, 3.03, 19.81], [-8.63, 0.28, 19.81], [0.0, 3.59, 19.81], [0.0, 6.34, 19.81], [0.0, 4.97, 20.76], [-10.03, 4.97, 21.74], [-7.23, 4.97, 21.74], [-8.63, 3.31, 21.92], [-8.63, 0.0, 21.92], [-7.23, 1.66, 22.1], [-10.03, 1.66, 22.1], [-11.5, 1.71, 23.08], [-11.48, 3.18, 23.86], [-11.49, 0.49, 24.21], [-8.7, 3.7, 24.07], [-8.6, 6.38, 24.06], [-8.62, 5.05, 25.03], [-7.09, 4.97, 25.93], [-10.09, 5.16, 26.06], [-11.41, 3.5, 25.92], [-0.02, 0.23, 26.38], [-10.1, 1.91, 26.45], [-7.08, 1.71, 26.22], [-8.51, 1.86, 27.31], [-8.24, 3.3, 28.03], [-8.55, 0.7, 28.48], [-2.24, 0.06, 46.67], [-0.32, 1.17, 45.63], [-0.32, 5.58, 45.08], [-0.32, 1.17, 43.39], [-9.91, 2.27, 42.85], [-2.24, 0.07, 41.81], [-2.24, 2.27, 40.44], [-2.24, 0.07, 39.41], [-0.32, 1.17, 38.87], [-2.24, 0.07, 37.16], [-0.32, 1.17, 36.61], [-0.32, 5.58, 35.59], [-0.32, 1.21, 34.2], [-9.89, 2.3, 33.15], [-2.28, 0.07, 32.67], [-2.0, 2.22, 30.87], [-2.29, 0.02, 30.35], [-11.46, 0.29, 28.48], [-6.07, 0.06, 46.67], [-4.16, 1.17, 45.63], [-4.16, 5.58, 45.08], [-4.16, 1.17, 43.39], [-2.24, 2.27, 42.85], [-6.07, 0.07, 41.81], [-6.07, 2.27, 40.44], [-6.07, 0.07, 39.41], [-4.16, 1.17, 38.87], [-6.07, 0.07, 37.16], [-4.16, 1.17, 36.61], [-4.16, 5.58, 35.59], [-4.17, 1.17, 34.22], [-2.24, 2.25, 33.13], [-6.05, 0.02, 32.64], [-6.33, 2.18, 30.86], [-6.01, 6.6, 30.35], [-4.18, 1.19, 29.93], [-4.16, 3.37, 46.67], [-2.24, 4.48, 45.63], [-2.24, 2.27, 45.08], [-2.24, 4.48, 43.39], [-0.32, 5.58, 42.85], [-4.16, 3.38, 41.81], [-4.16, 5.58, 40.44], [-4.16, 3.38, 39.41], [-2.24, 4.48, 38.87], [-4.16, 3.38, 37.16], [-2.24, 4.48, 36.61], [-2.24, 2.27, 35.59], [-2.26, 4.46, 34.2], [-0.32, 5.66, 33.22], [-4.16, 3.27, 32.54], [-4.12, 5.49, 30.96], [-4.12, 3.37, 30.29], [-2.07, 4.55, 29.47], [-9.91, 0.06, 46.67], [-7.99, 1.17, 45.63], [-7.99, 5.58, 45.08], [-7.99, 1.17, 43.39], [-6.08, 2.27, 42.85], [-9.91, 0.07, 41.81], [-9.91, 2.27, 40.44], [-9.91, 0.07, 39.41], [-7.99, 1.17, 38.87], [-9.91, 0.07, 37.16], [-7.99, 1.17, 36.61], [-7.99, 5.58, 35.59], [-7.98, 1.2, 34.2], [-6.1, 2.24, 33.1], [-9.88, 0.11, 32.66], [-9.95, 2.25, 30.81], [-9.92, 0.05, 30.33], [-5.8, 0.1, 28.11], [-7.99, 3.37, 46.67], [-6.07, 4.48, 45.63], [-6.07, 2.27, 45.08], [-6.07, 4.48, 43.39], [-4.16, 5.58, 42.85], [-7.99, 3.38, 41.81], [-7.99, 5.58, 40.44], [-7.99, 3.38, 39.41], [-6.07, 4.48, 38.87], [-7.99, 3.38, 37.16], [-6.07, 4.48, 36.61], [-6.07, 2.27, 35.59], [-6.06, 4.44, 34.19], [-4.16, 5.55, 33.18], [-8.05, 3.44, 32.62], [-8.0, 5.66, 30.9], [-8.02, 3.5, 30.34], [-6.02, 4.39, 29.41], [-0.32, 3.37, 46.67], [-9.91, 4.48, 45.63], [-9.91, 2.27, 45.08], [-9.91, 4.48, 43.39], [-7.99, 5.58, 42.85], [-0.32, 3.38, 41.81], [-0.32, 5.58, 40.44], [-0.32, 3.38, 39.41], [-9.91, 4.48, 38.87], [-0.32, 3.38, 37.16], [-9.91, 4.48, 36.61], [-9.91, 2.27, 35.59], [-9.9, 4.51, 34.24], [-7.99, 5.61, 33.18], [-0.28, 3.46, 32.66], [-0.31, 5.74, 31.02], [-0.3, 3.56, 30.48], [-10.05, 4.56, 29.39]], "relaxed_positions_A": [[-2.87, 3.61, 7.12], [-2.87, 6.29, 7.09], [-2.88, 4.96, 8.0], [-1.33, 4.97, 9.04], [-4.44, 4.97, 9.02], [-5.76, 3.35, 9.33], [-5.76, 6.58, 9.33], [-4.41, 1.65, 9.38], [-1.35, 1.66, 9.38], [-2.88, 1.66, 10.34], [-2.88, 2.99, 11.32], [-2.88, 0.32, 11.32], [-5.75, 3.58, 11.43], [-5.75, 6.35, 11.43], [-5.75, 4.97, 12.34], [-4.28, 4.97, 13.29], [-1.48, 4.97, 13.29], [-2.88, 3.31, 13.47], [-2.88, 0.0, 13.47], [-1.48, 1.66, 13.66], [-4.28, 1.66, 13.66], [-5.75, 1.66, 14.64], [-5.75, 3.03, 15.58], [-5.75, 0.28, 15.58], [-2.88, 3.59, 15.59], [-2.88, 6.34, 15.59], [-2.88, 4.97, 16.53], [-1.4, 4.97, 17.51], [-4.35, 4.97, 17.51], [-5.75, 3.31, 17.7], [-5.75, 0.0, 17.7], [-4.35, 1.66, 17.88], [-1.4, 1.66, 17.88], [-2.88, 1.66, 18.86], [-2.88, 3.03, 19.81], [-2.88, 0.28, 19.81], [-5.75, 3.59, 19.81], [-5.75, 6.34, 19.81], [-5.75, 4.97, 20.76], [-4.28, 4.97, 21.74], [-1.48, 4.97, 21.74], [-2.88, 3.31, 21.92], [-2.88, 0.0, 21.92], [-1.48, 1.66, 22.1], [-4.28, 1.66, 22.1], [-5.75, 1.66, 23.05], [-5.76, 3.08, 23.91], [-5.78, 0.27, 23.95], [-2.77, 3.68, 24.06], [-2.85, 6.36, 24.05], [-2.8, 5.03, 25.02], [-1.3, 5.12, 26.01], [-4.32, 4.96, 25.95], [-5.65, 3.3, 26.0], [-5.71, 0.01, 26.07], [-4.29, 1.6, 25.93], [-1.29, 2.02, 26.39], [-2.94, 1.76, 27.1], [-3.53, 3.0, 28.01], [-2.72, 0.38, 27.94], [-8.62, 3.61, 7.12], [-8.62, 6.29, 7.09], [-8.63, 4.96, 8.0], [-7.08, 4.97, 9.04], [-10.19, 4.97, 9.02], [-0.01, 3.35, 9.33], [-0.01, 6.58, 9.33], [-10.16, 1.65, 9.38], [-7.11, 1.66, 9.38], [-8.63, 1.66, 10.34], [-8.63, 2.99, 11.32], [-8.63, 0.32, 11.32], [-11.5, 3.58, 11.43], [-11.5, 6.35, 11.43], [-11.5, 4.97, 12.34], [-10.03, 4.97, 13.29], [-7.23, 4.97, 13.29], [-8.63, 3.31, 13.47], [-8.63, 0.0, 13.47], [-7.23, 1.66, 13.66], [-10.03, 1.66, 13.66], [0.0, 1.66, 14.64], [0.0, 3.03, 15.58], [0.0, 0.28, 15.58], [-8.63, 3.59, 15.59], [-8.63, 6.34, 15.59], [-8.63, 4.97, 16.53], [-7.15, 4.97, 17.51], [-10.1, 4.97, 17.51], [0.0, 3.31, 17.7], [0.0, 0.0, 17.7], [-10.1, 1.66, 17.88], [-7.15, 1.66, 17.88], [-8.63, 1.66, 18.86], [-8.63, 3.03, 19.81], [-8.63, 0.28, 19.81], [0.0, 3.59, 19.81], [0.0, 6.34, 19.81], [0.0, 4.97, 20.76], [-10.03, 4.97, 21.74], [-7.23, 4.97, 21.74], [-8.63, 3.31, 21.92], [-8.63, 0.0, 21.92], [-7.23, 1.66, 22.1], [-10.03, 1.66, 22.1], [-11.5, 1.71, 23.08], [-11.47, 3.19, 23.85], [-11.49, 0.49, 24.19], [-8.69, 3.69, 24.06], [-8.58, 6.38, 24.05], [-8.6, 5.04, 25.02], [-7.07, 4.96, 25.92], [-10.07, 5.16, 26.05], [-11.38, 3.5, 25.92], [-0.0, 0.23, 26.37], [-10.07, 1.88, 26.41], [-7.04, 1.72, 26.27], [-8.49, 1.9, 27.31], [-8.3, 3.37, 27.96], [-8.5, 0.8, 28.55], [-2.28, 0.04, 46.61], [-0.37, 1.14, 45.58], [-0.36, 5.56, 45.02], [-0.37, 1.15, 43.34], [-9.95, 2.25, 42.79], [-2.28, 0.04, 41.75], [-2.28, 2.25, 40.39], [-2.28, 0.04, 39.36], [-0.37, 1.15, 38.82], [-2.28, 0.04, 37.1], [-0.37, 1.15, 36.56], [-0.37, 5.56, 35.53], [-0.36, 1.18, 34.16], [-9.93, 2.27, 33.13], [-2.33, 0.04, 32.64], [-2.05, 2.2, 30.84], [-2.35, -0.0, 30.36], [-11.43, 0.32, 28.44], [-6.11, 0.04, 46.61], [-4.2, 1.14, 45.58], [-4.2, 5.56, 45.02], [-4.2, 1.15, 43.34], [-2.28, 2.25, 42.79], [-6.12, 0.04, 41.75], [-6.12, 2.25, 40.39], [-6.12, 0.04, 39.36], [-4.2, 1.15, 38.82], [-6.12, 0.04, 37.1], [-4.2, 1.15, 36.56], [-4.2, 5.56, 35.53], [-4.21, 1.15, 34.18], [-2.28, 2.23, 33.12], [-6.1, -0.0, 32.62], [-6.39, 2.13, 30.85], [-6.06, 6.57, 30.33], [-4.23, 1.17, 29.88], [-4.2, 3.35, 46.61], [-2.28, 4.45, 45.58], [-2.28, 2.25, 45.02], [-2.28, 4.46, 43.34], [-0.37, 5.56, 42.79], [-4.2, 3.35, 41.75], [-4.2, 5.56, 40.39], [-4.2, 3.35, 39.36], [-2.28, 4.46, 38.82], [-4.2, 3.36, 37.1], [-2.28, 4.46, 36.56], [-2.28, 2.25, 35.53], [-2.31, 4.43, 34.16], [-0.36, 5.64, 33.19], [-4.2, 3.25, 32.52], [-4.19, 5.47, 30.93], [-4.15, 3.35, 30.28], [-2.13, 4.52, 29.46], [-9.95, 0.04, 46.61], [-8.03, 1.14, 45.58], [-8.03, 5.56, 45.02], [-8.03, 1.15, 43.34], [-6.12, 2.25, 42.79], [-9.95, 0.04, 41.75], [-9.95, 2.25, 40.39], [-9.95, 0.04, 39.36], [-8.03, 1.15, 38.82], [-9.95, 0.04, 37.1], [-8.03, 1.15, 36.56], [-8.03, 5.56, 35.53], [-8.02, 1.17, 34.16], [-6.15, 2.21, 33.08], [-9.92, 0.08, 32.62], [-9.99, 2.23, 30.79], [-9.96, 0.02, 30.33], [-5.75, 0.02, 28.09], [-8.03, 3.35, 46.61], [-6.12, 4.45, 45.58], [-6.12, 2.25, 45.02], [-6.12, 4.46, 43.34], [-4.2, 5.56, 42.79], [-8.03, 3.35, 41.75], [-8.03, 5.56, 40.39], [-8.03, 3.35, 39.36], [-6.12, 4.46, 38.82], [-8.03, 3.36, 37.1], [-6.12, 4.46, 36.56], [-6.12, 2.25, 35.53], [-6.1, 4.41, 34.16], [-4.21, 5.52, 33.16], [-8.09, 3.41, 32.59], [-8.05, 5.61, 30.86], [-8.07, 3.45, 30.32], [-6.05, 4.32, 29.36], [-0.36, 3.35, 46.61], [-9.95, 4.45, 45.58], [-9.95, 2.25, 45.02], [-9.95, 4.46, 43.34], [-8.04, 5.56, 42.79], [-0.37, 3.35, 41.75], [-0.37, 5.56, 40.39], [-0.37, 3.35, 39.36], [-9.95, 4.46, 38.82], [-0.37, 3.36, 37.1], [-9.95, 4.46, 36.56], [-9.95, 2.25, 35.53], [-9.95, 4.49, 34.2], [-8.03, 5.58, 33.15], [-0.33, 3.43, 32.64], [-0.36, 5.72, 30.98], [-0.34, 3.54, 30.47], [-10.13, 4.54, 29.34]], "largest_force_eV_per_A": 0.044}, "notes_on_the_results": {"warnings": ["Alone, the slab of InVO₄ has states deep in its gap, as a face that isn't fully reconstructed does. Its bare levels, the dipole and the work may therefore be far from a real surface's, and so may the line-up where the crystals hardly bond.", "The joined cell has rearranged, moving an atom of F in YOF by 2.8 Å, and another search could end elsewhere.", "The crystals have begun to react or mix, and the values include that. These atoms have lost at least half of their shortest bonds to their own crystal, and are bonded to the other: 1 F of YOF (from Y to In).", "Alone, the slab of InVO₄ has rearranged, moving an atom of O by 1.2 Å. Its bare levels are that slab's, and the work is measured against it."]}, "run_times": ["structure search with the learned potential PET-MAD and D3 (228 atoms): 1,026 s on 16 vCPUs (AMD EPYC).", "r²SCAN+rVV10 potentials and edges of a bulk crystal in our DFT code, 2 runs (6 to 12 atoms): 9 to 11 s each on 16 vCPUs (AMD EPYC).", "HSE06 band edges of a bulk crystal in our DFT code, 2 runs (6 to 12 atoms): 9 to 11 s each on 16 vCPUs (AMD EPYC, Intel Xeon).", "r²SCAN+rVV10 relaxation of a slab in our DFT code, 3 runs (108 to 228 atoms): 83 to 2,398 s each on 16 vCPUs (Intel Xeon).", "r²SCAN+rVV10 single point of a slab in our DFT code, 3 runs (108 to 228 atoms): 42 to 189 s each on 16 vCPUs (AMD EPYC, Intel Xeon)."]}